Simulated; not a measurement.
{"property": "migration barrier, by several methods", "host": "GaAs", "host_structure": "zinc-blende", "defect": "interstitial W", "charge": 2, "unpaired_electrons": 2, "definition": "The highest point of the lowest path that was found on which the guest can travel without end in at least one direction, counted from the defect's lowest form (a form is a relaxed local minimum), at a fixed charge and spin. As for diffusion in equilibrium, the path needn't pass through that form, though a guest that starts there has to get out of it first. The guest may take a host atom's site while that atom stays beside it (within 3.3 Å for the lowest form, unless the path has a lower one, and about 4.7 Å on the way, or 0.3 Å more in the larger cell). It leaves out the energy to form the defect, and any trapping at others. That path is r²SCAN's, for travel in all three dimensions. A rough first look in r²SCAN tried the charges +2, +1 and 0. This one was taken as the lowest of those over part of the gap. It needn't be the stable one at a given Fermi level.", "in_every_method": "The structures are r²SCAN's, in fixed supercells on the host's r²SCAN lattice, and the other methods' values are at those. A method shares the doubts of those that it builds on. There is no zero-point, thermal or spin–orbit term, and the two functionals have no added dispersion term. The number of unpaired electrons is held. A charged cell has a uniform background, and no correction, which would nearly cancel in a barrier.", "check_against_measurements": "The measured barriers were of guests and vacancies, mostly in silicon, all under 2.1 eV, and none of a halogen. RPA+ and CCSD(T) came no nearer than r²SCAN. The search can miss a lower form or path, which no later method would mend, and a measured barrier can include trapping or be along a harder direction.", "methods": [{"method": "r²SCAN", "program": "dft", "how": "Plane-wave PAW DFT, on the host's r²SCAN lattice, with the supercell fixed and all atoms free. Forms were relaxed from many starts and joined by climbing-image elastic bands, in r²SCAN at 420 eV, in 64 sites with 2×2×2 k-points. The search then went on from its low forms and hops in 216 sites with one mean-value k-point. In all it took 231 relaxations and 130 bands in r²SCAN. r²SCAN's barrier is from single points on the deciding structures, at 520 eV with 2×2×2 k-points. Those runs were made earlier, and aren't among the times below.", "known_error": "It missed 20 measured barriers in covalent semiconductors by 0.11 eV on average (at worst 0.75 too low).", "doubts": ["Some of these results are doubtful; see the notes after them."], "barrier_eV": 1.38, "notes_on_the_results": {"doubts": ["The search reached its limit of time before it had tried every likely hop, so a lower path is likelier than usual.", "If the spin changes on the way, to 4 unpaired electrons, the barrier in r²SCAN could be as low as 1.17 eV. The crossing between the spins wasn't calculated.", "If the spin changes on the way, to 4 unpaired electrons, the barrier in HSE06 could be as low as 1.24 eV. The crossing between the spins wasn't calculated. That was in the earlier runs, in which HSE06 also relaxed the structures."]}}, {"method": "HSE06", "program": "dft", "how": "r²SCAN's value, plus the change from r²SCAN to HSE06 in self-consistent single points, in 64 sites at 520 eV with 2×2×2 k-points.", "known_error": "It missed 20 measured barriers in covalent semiconductors by 0.14 eV on average (at worst 0.76 too low).", "barrier_eV": 1.49}, {"method": "RPA+ on r²SCAN's orbitals", "program": "dft", "how": "r²SCAN's value, plus the change from r²SCAN to exact exchange with random-phase correlation and a local short-range correction, evaluated once on r²SCAN's orbitals. That is for the whole cell of 64 sites at 500 eV, without the cores' correlation, at the one k-point (½, ½, 0).", "known_error": "It missed 19 measured barriers in covalent semiconductors by 0.11 eV on average (at worst 0.78 too low). Another k-point moved its change by up to 0.24 eV in a test with a small gap, and by 0.03 or less in four others.", "barrier_eV": 1.68, "each_run_with_its_scf": ["40.4 minutes on 60 vCPUs, with 34 GiB", "56.0 minutes on 60 vCPUs, with 34 GiB"]}, {"method": "RPA+ on HSE06's orbitals", "program": "dft", "how": "HSE06's value, plus the change from HSE06 to exact exchange with random-phase correlation and a local short-range correction, evaluated once on HSE06's orbitals. That is for the whole cell of 64 sites at 500 eV, without the cores' correlation, at the one k-point (½, ½, 0).", "known_error": "It missed 20 measured barriers in covalent semiconductors by 0.11 eV on average (at worst 0.77 too low). Other k-points moved its change by up to 0.05 eV in five hops in Si and Ge.", "barrier_eV": 1.64, "each_run_with_its_scf": ["65.7 minutes on 60 vCPUs, with 49 GiB", "66.7 minutes on 60 vCPUs, with 49 GiB"]}, {"method": "CCSD(T) embedded in RPA+", "program": "dft", "how": "The value in RPA+ on HSE06's orbitals, plus the change when coupled cluster with singles, doubles and perturbative triples replaces it for a region around the defect, in the same cell and at the same k-point. It keeps about 8 to 11 virtual natural orbitals for each occupied one, with an MP2 correction for more. The rest of the crystal stays in RPA+.", "known_error": "It missed 20 measured barriers in covalent semiconductors by 0.11 eV on average (at worst 0.73 too low). A larger region or more virtual orbitals moved it by up to 0.03 eV in five simple closed-shell hops.", "why_null": "It wasn't run, since a region of whole shells, with all the nearest neighbours of the atoms that change, would have over about 33 occupied orbitals, the limit that was set for these machines' memory.", "barrier_eV": null}], "structures": {"about": "r²SCAN's places in the smaller cell, in Å, of the atoms near the change, at the minimum and then at the saddle, where like atoms are paired by nearness. The saddle needn't lie beside the minimum, so the arrows needn't show a single hop, and an atom's periodic image may be nearer to the guest than the place that is shown.", "unit_cell_ang": [[5.667, 0.0, 0.0], [0.0, 5.667, 0.0], [0.0, 0.0, 5.667]], "supercell_ang": [[0.0, -11.334, 0.0], [-11.334, 0.0, 0.0], [0.0, 0.0, -11.334]], "atoms": ["W 0.00 0.00 0.00 → -0.66 -0.43 0.66", "As 0.00 -0.01 2.78 → 0.15 -0.12 2.99", "As -2.78 -0.01 0.00 → -2.99 -0.12 -0.14", "Ga -1.50 1.59 1.51 → -1.51 1.76 1.51", "Ga 1.47 1.49 -1.47 → 1.37 1.36 -1.37", "As 0.00 -2.78 0.01 → -0.03 -2.84 0.03", "Ga -1.52 -1.52 -1.59 → -1.50 -1.49 -1.70", "Ga 1.59 -1.53 1.53 → 1.71 -1.49 1.50", "As 2.86 -0.04 0.03 → 2.90 0.00 0.00", "As -0.03 -0.03 -2.87 → 0.01 0.00 -2.90", "As -0.03 2.89 0.03 → 0.02 2.90 -0.01"]}, "run_times": ["r²SCAN single point, in the DFT code, 2 runs (65 atoms): 64 to 92 s each on 16 vCPUs (AMD EPYC).", "HSE06 single point, in the DFT code, 2 runs (65 atoms): 503 to 778 s each on 16 vCPUs (AMD EPYC).", "RPA+ single point on r²SCAN's orbitals, in the DFT code, 2 runs (65 atoms): 2,427 to 3,361 s each on 60 vCPUs (Intel Xeon).", "RPA+ single point on HSE06's orbitals, in the DFT code, 2 runs (65 atoms): 3,944 to 4,006 s each on 60 vCPUs (Intel Xeon)."]}